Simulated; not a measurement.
{"series": "Diffusion of W in place of Ru, with one Ru vacancy, along interfaces of RuAl (CsCl type)", "what_changes": "the liner or cap", "about": "These values are gathered from the members' own records, and the series may have further members that aren't given here. A pair of members is compared in the methods that have both. The methods disagree on it if two put it in opposite orders, each by more than any stated margin, and it's otherwise too close to tell if one is within that margin. Signs are counted likewise. A percentage is null where the mean size is within the margin. Agreement between methods doesn't show that they're right.", "quantities": [{"quantity": "migration barrier in the easiest direction, in eV", "methods_and_checks": ["r²SCAN forms and saddles in the DFT code, from a learned potential's search, with the other methods as single points on those structures, scaled to their own lattices. They're at 0 K, with one defect in a small periodic cell. Each migration barrier counts from the lowest state in its own cell, so an interface that binds the mover can have a higher one than the crystal and still carry more. A migration barrier leaves out the cost of forming the defect. Antisites weren't sought beside a guest, while one of the host's own defects stands for any small group that was found with that atom less or more. Guests weren't tried inside the liner or cap. This sort missed its lab check, of activation energies along wires' interfaces. Differences between liners or caps were off by 0.39 eV, or 128% of their measured size. Real liners and caps are often amorphous, and ours are crystals."]}, {"quantity": "segregation energy of the lowest state, in eV (negative where it's bound)"}, {"quantity": "migration barrier in the easiest direction less the perfect crystal's, in eV"}, {"quantity": "activation energy of that mover's dilute flux in the easiest direction less the perfect crystal's, in eV (with the segregation energy counted)"}]}